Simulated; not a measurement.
{"material": "amorphous Ge₃₇Ga₁₃S₃₇.₅Te₁₂.₅", "family": "chalcogenide glasses", "design": {"Ge": 37, "As": 0, "Sb": 0, "Si": 0, "Ga": 13, "chalcogens": {"S": 75, "Te": 25}}, "nominal_atomic_percent": {"Ge": 37, "Ga": 13, "S": 37.5, "Te": 12.5}, "method": "One small cell of this glass, which a learned potential quenched from the melt. r²SCAN-D3 in the DFT code relaxed the atoms without spin, in a cell whose volume the potential had set, and HSE06 was run on the result. A gap lies between a cell's highest filled and lowest empty levels at Γ. The gap without tail states leaves about four orbitals per hundred atoms out of each band. The formation energy is from the elements' crystals, with no correction. The quench is many orders of magnitude faster than any real melt's, and the glass has no hydrogen or pores, so a deposited film may be denser or lighter. This composition may crystallise or unmix when it is really melted. In tests r²SCAN-D3 lowered the potential's resting cells by 20 to 75 meV/atom, so the potential's structures are approximate.", "check_against_measurements": "None of these values has been checked against measurements.", "atoms_in_the_cell": {"Ga": 10, "Ge": 30, "S": 30, "Te": 10}, "shows_crystalline_order": false, "formation_energy_ev_per_atom": -0.246, "r2scan_gap_ev": 0.643, "r2scan_gap_without_tail_states_ev": 1.581, "hse06_gap_ev": 0.853, "hse06_gap_without_tail_states_ev": 1.942, "relaxation": {"converged": true, "steps": 23, "energy_change_ev": -3.608, "largest_force_left_ev_per_angstrom": 0.05}, "structure_from_the_learned_potential": {"cubic_cell_side_angstrom": 12.739, "positions_angstrom": {"Ga": [[1.756, 9.921, 10.544], [8.44, 10.517, 0.213], [8.239, 9.098, 3.445], [10.815, 11.878, 2.91], [0.627, 5.346, 6.291], [10.067, 12.467, 8.13], [12.311, 12.501, 10.983], [2.308, 8.463, 7.087], [1.885, 2.622, 0.392], [2.964, 0.358, 10.18]], "Ge": [[9.837, 3.179, 7.846], [7.383, 1.33, 2.4], [5.499, 2.145, 11.801], [7.59, 8.147, 10.54], [5.633, 0.512, 0.929], [12.612, 4.886, 10.883], [9.147, 5.431, 12.621], [11.343, 9.527, 5.671], [1.389, 7.811, 3.777], [6.264, 2.331, 5.946], [6.684, 8.729, 7.208], [7.351, 2.729, 8.1], [5.523, 8.914, 1.299], [9.67, 1.64, 1.351], [7.127, 0.361, 4.661], [3.548, 0.351, 2.264], [0.84, 11.857, 7.262], [7.268, 11.319, 9.697], [3.601, 5.145, 8.308], [7.28, 3.8, 2.426], [10.032, 7.312, 6.082], [10.791, 2.984, 10.215], [7.283, 7.17, 0.191], [2.98, 6.31, 0.163], [12.45, 9.026, 1.197], [1.674, 6.096, 9.587], [1.656, 11.946, 1.041], [12.295, 5.18, 3.098], [3.969, 1.407, 6.437], [6.503, 1.069, 9.751]], "S": [[9.029, 8.606, 1.313], [9.413, 4.641, 2.033], [10.206, 0.515, 10.334], [3.164, 11.365, 11.613], [8.054, 11.546, 7.598], [1.833, 9.483, 5.148], [2.4, 10.322, 8.368], [9.55, 10.741, 4.501], [12.385, 10.263, 11.146], [5.879, 9.351, 9.454], [8.856, 3.599, 11.281], [6.016, 9.467, 3.422], [10.533, 1.373, 6.694], [0.127, 10.909, 2.709], [0.872, 0.579, 9.267], [8.376, 7.194, 4.599], [2.894, 2.477, 2.414], [9.004, 10.017, 10.74], [11.533, 10.655, 7.83], [4.619, 0.341, 8.54], [10.067, 11.978, 0.721], [6.244, 11.086, 0.222], [11.921, 7.596, 3.206], [1.826, 5.678, 4.309], [0.529, 7.16, 7.805], [10.755, 1.332, 3.336], [0.921, 4.726, 0.249], [0.268, 0.917, 0.212], [3.259, 2.423, 11.244], [2.535, 7.712, 10.921]], "Te": [[2.568, 8.617, 1.592], [11.078, 6.88, 11.546], [4.409, 7.028, 6.616], [6.166, 4.556, 4.652], [5.935, 4.604, 9.357], [1.921, 3.347, 7.371], [5.743, 4.515, 0.43], [8.531, 6.923, 8.263], [10.895, 4.765, 5.673], [4.54, 12.141, 4.601]]}}, "structure_relaxed_by_dft": {"cubic_cell_side_angstrom": 12.739, "positions_angstrom": {"Ga": [[1.976, 9.804, 10.507], [8.667, 10.663, 0.242], [7.998, 9.392, 3.479], [10.583, 12.345, 3.028], [0.445, 5.181, 6.504], [10.326, 12.283, 7.99], [12.388, 12.342, 10.874], [2.288, 8.253, 7.105], [1.962, 2.537, 0.253], [3.072, 0.418, 10.158]], "Ge": [[10.211, 2.99, 8.296], [7.47, 1.52, 1.815], [5.673, 2.513, 11.655], [7.324, 8.196, 10.55], [5.664, 0.549, 0.513], [12.455, 4.912, 11.138], [9.033, 5.877, 12.731], [11.575, 9.888, 5.268], [0.962, 7.384, 3.719], [6.631, 1.963, 6.01], [6.74, 8.674, 6.89], [7.706, 2.381, 8.177], [5.298, 9.096, 1.013], [9.813, 1.87, 0.94], [7.175, 0.494, 4.062], [3.687, 0.275, 1.946], [1.194, 11.919, 7.217], [7.466, 11.216, 9.591], [3.77, 5.148, 7.985], [7.181, 3.893, 2.404], [10.155, 7.725, 6.564], [10.638, 2.984, 11.132], [7.016, 7.361, 0.24], [2.803, 6.207, 0.106], [11.848, 8.863, 1.301], [1.948, 5.65, 9.728], [1.732, 11.641, 0.88], [11.536, 4.74, 3.309], [4.197, 1.295, 6.376], [6.568, 0.852, 9.819]], "S": [[9.173, 8.899, 1.582], [9.339, 4.791, 2.0], [10.277, 0.053, 10.211], [3.253, 11.402, 11.633], [8.335, 11.218, 7.516], [1.177, 9.06, 5.233], [2.584, 10.175, 8.288], [8.745, 11.496, 4.248], [12.607, 10.124, 11.138], [5.829, 9.6, 9.62], [8.703, 4.234, 11.254], [5.817, 8.997, 3.217], [10.889, 1.361, 6.809], [12.444, 11.329, 3.672], [0.988, 0.5, 9.23], [8.297, 7.795, 5.107], [3.078, 2.43, 2.195], [8.979, 9.865, 10.8], [11.941, 10.681, 7.532], [4.727, 0.146, 8.568], [10.265, 12.166, 0.736], [6.462, 11.075, 0.252], [11.523, 7.287, 3.22], [1.529, 5.409, 4.457], [0.71, 6.895, 8.097], [10.7, 1.848, 3.081], [0.853, 4.596, 0.419], [0.459, 0.78, 0.1], [3.298, 2.5, 11.093], [2.748, 7.67, 10.899]], "Te": [[2.081, 8.359, 1.604], [11.178, 7.125, 11.872], [4.393, 7.091, 6.127], [6.851, 4.344, 4.924], [5.923, 4.163, 9.107], [1.912, 3.291, 7.371], [5.485, 5.228, 0.788], [8.159, 6.888, 8.38], [10.62, 4.906, 6.044], [4.72, 12.171, 4.316]]}}, "run_times": ["a learned potential's quench at 0.5 K/ps in LAMMPS, 4 melts to a run, 4 runs (400 atoms): 5,882 to 5,922 s each on 4 vCPUs (Intel Xeon).", "a learned potential's quench of 6 small cells in LAMMPS (80 atoms): 228 s on 4 vCPUs (Intel Xeon).", "r²SCAN-D3 relaxation, 6 runs (78 to 83 atoms): 117 to 250 s each on 16 vCPUs (AMD EPYC, Intel Xeon).", "r²SCAN-D3 single point, 6 runs (78 to 83 atoms): 11 to 14 s each on 16 vCPUs (AMD EPYC).", "HSE06 single point, 6 runs (78 to 83 atoms): 21 to 36 s each on 16 vCPUs (AMD EPYC)."]}